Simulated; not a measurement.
{"material": "amorphous Ge₃₃Si₁₈Ga₇Se₄₂", "family": "chalcogenide glasses", "design": {"Ge": 33, "As": 0, "Sb": 0, "Si": 18, "Ga": 7, "chalcogens": {"Se": 100}}, "nominal_atomic_percent": {"Ge": 33, "Si": 18, "Ga": 7, "Se": 42.0}, "method": "One small cell of this glass, which a learned potential quenched from the melt. r²SCAN-D3 in the DFT code relaxed the atoms without spin, in a cell whose volume the potential had set, and HSE06 was run on the result. A gap lies between a cell's highest filled and lowest empty levels at Γ. The gap without tail states leaves about four orbitals per hundred atoms out of each band. The formation energy is from the elements' crystals, with no correction. The quench is many orders of magnitude faster than any real melt's, and the glass has no hydrogen or pores, so a deposited film may be denser or lighter. This composition may crystallise or unmix when it is really melted. In tests r²SCAN-D3 lowered the potential's resting cells by 20 to 75 meV/atom, so the potential's structures are approximate.", "check_against_measurements": "None of these values has been checked against measurements.", "atoms_in_the_cell": {"Ga": 4, "Ge": 26, "Se": 33, "Si": 14}, "shows_crystalline_order": false, "formation_energy_ev_per_atom": -0.133, "r2scan_gap_ev": 0.636, "r2scan_gap_without_tail_states_ev": 1.554, "hse06_gap_ev": 0.924, "hse06_gap_without_tail_states_ev": 1.943, "relaxation": {"converged": true, "steps": 22, "energy_change_ev": -2.157, "largest_force_left_ev_per_angstrom": 0.034}, "structure_from_the_learned_potential": {"cubic_cell_side_angstrom": 12.677, "positions_angstrom": {"Ga": [[0.23, 10.37, 6.339], [7.921, 8.94, 5.262], [7.578, 1.427, 7.897], [4.878, 8.25, 11.028]], "Ge": [[4.873, 10.79, 1.975], [4.252, 11.617, 9.089], [6.521, 12.634, 2.069], [3.582, 6.122, 11.444], [0.97, 4.549, 1.237], [8.851, 11.155, 5.75], [0.446, 9.285, 10.57], [3.898, 1.427, 5.563], [2.775, 6.307, 1.043], [4.038, 1.537, 8.056], [6.345, 12.184, 11.332], [4.83, 5.574, 2.292], [1.53, 6.969, 10.366], [6.536, 3.811, 10.423], [2.016, 9.098, 3.415], [3.997, 10.255, 4.228], [8.915, 7.488, 3.444], [1.651, 7.026, 4.712], [12.566, 5.406, 4.148], [6.192, 0.978, 4.567], [5.479, 8.636, 5.269], [10.265, 6.076, 11.212], [11.815, 1.618, 9.066], [2.179, 3.006, 8.994], [3.815, 9.944, 12.528], [9.95, 2.942, 9.994]], "Se": [[6.994, 4.975, 5.182], [11.81, 5.917, 1.959], [10.611, 8.614, 10.24], [10.977, 5.197, 5.99], [8.251, 11.495, 0.287], [6.179, 8.739, 2.025], [9.448, 2.241, 6.663], [5.915, 3.208, 7.994], [2.717, 11.472, 11.033], [9.413, 3.228, 3.044], [11.05, 12.015, 9.189], [2.084, 11.586, 7.486], [8.073, 7.987, 7.553], [4.067, 3.795, 11.306], [9.552, 12.487, 3.903], [0.06, 9.2, 0.303], [12.528, 5.219, 10.048], [10.89, 8.516, 4.582], [0.822, 1.698, 10.939], [9.604, 8.305, 1.276], [0.467, 2.422, 7.297], [6.968, 5.222, 1.218], [10.459, 3.284, 12.337], [6.766, 12.136, 6.649], [4.38, 3.196, 2.609], [3.42, 5.407, 7.71], [0.809, 3.146, 3.638], [4.396, 8.749, 8.599], [9.047, 5.07, 9.289], [5.448, 1.121, 0.253], [0.769, 11.358, 4.127], [7.28, 8.373, 11.065], [7.964, 1.402, 10.303]], "Si": [[2.502, 7.466, 8.261], [12.657, 3.669, 11.829], [10.743, 10.867, 7.229], [7.734, 9.256, 0.427], [3.296, 5.493, 5.412], [0.909, 8.086, 6.66], [5.262, 6.365, 4.535], [2.127, 8.651, 1.071], [2.732, 11.995, 5.301], [11.397, 7.351, 6.518], [10.157, 8.685, 7.986], [8.141, 5.14, 3.191], [2.989, 3.359, 4.412], [8.551, 1.778, 4.618]]}}, "structure_relaxed_by_dft": {"cubic_cell_side_angstrom": 12.677, "positions_angstrom": {"Ga": [[0.324, 10.407, 6.459], [7.674, 8.906, 5.272], [7.414, 1.515, 7.78], [5.016, 8.017, 10.891]], "Ge": [[5.092, 10.739, 1.91], [4.616, 11.776, 9.428], [6.698, 12.538, 2.6], [3.708, 5.996, 11.508], [0.983, 4.597, 1.295], [8.798, 11.13, 5.61], [0.596, 9.324, 10.492], [3.674, 1.421, 5.641], [2.862, 6.32, 1.068], [3.772, 1.43, 8.187], [6.445, 12.483, 11.707], [4.833, 5.578, 2.401], [1.674, 6.98, 10.503], [6.244, 4.056, 10.081], [2.162, 9.165, 3.318], [4.178, 10.202, 4.166], [8.973, 7.661, 3.535], [1.73, 7.146, 4.659], [12.444, 5.794, 4.032], [6.036, 1.162, 4.664], [5.277, 8.651, 5.617], [10.123, 6.224, 11.139], [11.671, 1.438, 9.154], [1.923, 3.049, 8.968], [4.025, 9.853, 12.369], [9.879, 2.937, 10.062]], "Se": [[7.024, 5.081, 5.224], [11.653, 5.821, 1.797], [10.791, 8.488, 10.127], [11.02, 5.204, 5.885], [8.316, 11.197, 12.556], [6.156, 8.595, 1.86], [9.375, 2.255, 6.664], [5.627, 3.106, 7.772], [2.855, 11.554, 11.112], [9.434, 3.326, 3.132], [10.622, 11.97, 9.28], [2.306, 11.477, 7.422], [7.966, 8.279, 7.638], [4.071, 3.626, 11.215], [9.132, 12.618, 3.656], [0.138, 9.325, 0.261], [12.572, 5.245, 10.409], [11.187, 8.373, 4.397], [0.631, 1.533, 11.04], [9.664, 8.516, 1.36], [0.224, 2.053, 7.308], [6.963, 5.301, 1.317], [10.373, 3.179, 12.414], [6.708, 12.188, 6.544], [4.348, 3.195, 2.577], [3.068, 5.179, 7.575], [0.762, 3.365, 3.468], [4.374, 8.522, 8.548], [9.38, 5.016, 9.061], [6.574, 1.453, 0.864], [0.83, 11.191, 4.087], [7.423, 7.877, 11.003], [7.705, 1.691, 10.224]], "Si": [[2.443, 7.288, 8.288], [12.609, 3.526, 11.977], [10.737, 10.924, 7.209], [7.743, 9.022, 0.254], [3.31, 5.473, 5.321], [0.955, 8.091, 6.689], [5.264, 6.437, 4.606], [2.188, 8.72, 0.958], [2.825, 11.863, 5.233], [11.426, 7.364, 6.499], [10.147, 8.704, 7.915], [8.214, 5.308, 3.276], [2.955, 3.358, 4.35], [8.373, 1.991, 4.648]]}}, "run_times": ["a learned potential's quench at 0.5 K/ps in LAMMPS, 4 melts to a run, 4 runs (400 atoms): 8,409 to 8,988 s each on 4 vCPUs (AMD EPYC).", "a learned potential's quench of 6 small cells in LAMMPS (79 atoms): 345 s on 4 vCPUs (AMD EPYC).", "r²SCAN-D3 relaxation, 6 runs (77 to 83 atoms): 91 to 182 s each on 16 vCPUs (AMD EPYC, Intel Xeon).", "r²SCAN-D3 single point, 6 runs (77 to 83 atoms): 9 to 17 s each on 16 vCPUs (AMD EPYC, Intel Xeon).", "HSE06 single point, 6 runs (77 to 83 atoms): 28 to 36 s each on 16 vCPUs (AMD EPYC)."]}